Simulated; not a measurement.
{"property": "structure and energy of a dislocation's core", "host": "InAs", "host_structure": "zinc-blende", "dislocation": "30° Shockley partial", "burgers_vector": "1/6⟨112⟩, 2.49 Å long", "line": "⟨110⟩", "glide_plane": "{111}", "form": "another bonding, which relaxed from the start 'shuffle set, without the glide set's core column'", "series": "The 30° Shockley partial by host and by form, and the dislocations of InAs.", "cell": "A periodic cell of 284 atoms, 8.6 Å long along the line, has two straight dislocations of opposite sign, joined by a ribbon of intrinsic stacking fault. Each lies 19 Å from the nearest other, and the cell was strained to cancel its mean stress, except along the line. The two cores are chemically unlike, and can carry opposite charges, which shifts each one's electrostatic potential.", "method": "Plane-wave PAW DFT, at 0 K, with no vibrations or spin–orbit coupling. Every run has a cutoff of 330 eV (the middle of its fade, and below the program's default for many elements), with the DFT code's larger frozen core for As, and Gaussian smearing of 0.01 eV. r²SCAN relaxed the structures, at its own lattice. The values in HSE06 and LAK are single points on those, scaled for LAK to its own volume. Each supercell's energy follows the DFT code's search for lower electronic states, magnetic ones included. Forces are under 0.005 eV/Å on a 1×1×2 k-mesh that is shifted by a quarter step. The final energies and bands are on Γ-centred meshes, of 1×1×6 in r²SCAN and LAK, and 1×1×4 in HSE06.", "search": "Classical potentials, fitted to other crystals of this sort or to this one, relaxed 693 starts from elasticity, some after heating. DFT relaxed 3 of their low or well-known forms. The learned potential PET-MAD then relaxed 320 random leaps from the lowest, and DFT relaxed 2 of its other forms. Only neutral, stoichiometric cells of this period were tried.", "definition": "Energies are for each Å of one dislocation, as the mean of the two. The excess is over the same atoms in the perfect crystal, and depends on this cell. The core's energy is that less the array's anisotropic elastic energy and the fault's, such that a lone dipole of width d along x has 2 E_core + 2 K ln(d/b) + γd. So it depends on the choice of b as the core's radius. The excess volume is the cell's over the crystal's for the same atoms, at the crystal's length along the line. Forms are compared by the core's energy, with r²SCAN's elastic and fault energies in every method.", "known_errors": "This kind of calculation missed its check against measurements. Only 4 of 11 HSE06 level depths were within a factor of 1.5 (median error 61%), and those of partials in CdTe, ZnSe and GaN, which charge each other in these cells, were 680–850% too deep. r²SCAN matched 9 of 11 imaged forms, no better than guessing, missing AlN's edge and GaN's mixed core. Two spacings in CdTe were 1% and 11% too wide. Energies and bond lengths are unchecked. For the lowest forms of 12 partials and Lomer dislocations, a cell with 1.8 times the atoms changed the core's energy by 0.005 eV/Å (2%) on average, and the array's HSE06 gap by 0.05 eV (5%). Split and metallic cores can change several times as much. In 19 random cases, twice as many leaps from another seed found a lower form twice, by up to 0.015 eV/Å (4%), and once missed the first search's, by 0.07 eV/Å (12%). In 58 tests of r²SCAN, PBEsol and RPBE on small cells, these settings gave forces within 0.5% of those at 600 eV with the default cores.", "doubts": ["Some of these results are doubtful; see the notes after them."], "excess_energy_eV_per_ang": {"r²SCAN": 0.596, "HSE06": 0.61, "LAK": 0.628}, "agreement": "They span 0.032 eV/Å, or 5% of their mean size.", "in_r²SCAN": {"core_energy_eV_per_ang": 0.412, "elastic_energy_eV_per_ang": 0.163, "prefactor_K_eV_per_ang": 0.094, "fault_energy_mJ_per_m2": 26, "excess_volume_ang3_per_ang": 0.8, "crystal": {"lattice_ang": {"a": 6.11}, "stiffness_GPa": {"C11": 83, "C12": 45, "C44": 38}}}, "forms": {"energy_over_r²SCAN's_lowest_form_eV_per_ang": {"glide set, with its core atoms paired along the line": {"r²SCAN": 0.0, "HSE06": 0.0, "LAK": 0.0}, "In core: glide set, unreconstructed; As core: another bonding, which relaxed from the start 'glide set, unreconstructed'": {"r²SCAN": 0.043, "HSE06": 0.048, "LAK": 0.04}, "another bonding, which relaxed from the start 'shuffle set, without the glide set's core column'": {"r²SCAN": 0.284, "HSE06": 0.296, "LAK": 0.292}}, "agreement": "No method puts another form more than 0.005 eV/Å below r²SCAN's lowest.", "caution": "Some of these results are doubtful; see the notes after them.", "notes_on_the_results": {"caution": ["The forms' two cores ended from 21 to 26 Å apart along x. The elastic term makes up for that only roughly: one 60° core of Si differed by 0.06 eV/Å (18%) between 17 and 21 Å."]}}, "Kohn_Sham_levels": {"about": "In eV above the perfect crystal's valence edge, as the potential at the atoms farthest from the cores places it, and at the mesh's k-points. They include the shifts from the array's strain and its fault. Where has_gap is false, bands overlap or are partly filled. bands has up to four filled and four empty ones that reach into the gap (in a magnetic cell each is one spin's), each as its lowest and highest level, its filling, and at its end nearest mid-gap its shares within 2.3 bonds of the As core and the In core (where an even spread gives 0.11).", "r²SCAN": {"crystal's_gap": 0.08, "highest_filled_level": 0.21, "lowest_empty_level": 0.32, "has_gap": true}, "HSE06": {"crystal's_gap": 0.36, "highest_filled_level": 0.23, "lowest_empty_level": 0.56, "has_gap": true, "bands": [[0.0, 0.1, 1.0, 0.37, 0.06], [0.0, 0.23, 1.0, 0.65, 0.01]]}, "LAK": {"crystal's_gap": 0.26, "highest_filled_level": 0.26, "lowest_empty_level": 0.47, "has_gap": true}}, "structure_in_r²SCAN": {"about": "z is along the line, and y normal to {111}. The atoms nearest to a core are given as element, x, y and z in Å from its middle, and Löwdin charge in e (less the cell's mean). Atoms count as bonded within 1.2 times the crystal's bond, and like ones that share no unlike neighbour within 1.22 times their covalent radii's sum and 1.4 bonds (1.5 if both lack a neighbour). A core is named after the element of most of its oddly bonded atoms.", "cell_ang": [[22.73, -21.0, 1.18], [21.96, 21.0, -1.31], [0.0, 0.0, 8.64]], "As core": {"period_ang": 4.32, "in_8.64_ang_of_line": {"rings_of_3_4_5_or_7_atoms": {"5": 4}, "atoms_without_their_four_usual_neighbours": {"As bonded to 1 As and 3 In": 4, "As bonded to 3 In": 2}}, "shortest_and_longest_bonds_ang": {"In–As": [2.58, 2.93], "As–As": [2.57, 2.57]}, "least_and_greatest_bond_angle_deg": [94, 143], "least_and_greatest_Voronoi_volume_percent_over_the_crystal's": [-5.0, 12.8], "electron's_potential_energy_around_it_over_the_far_atoms'_eV": 0.07, "atoms": ["As -1.11 -0.96 2.37 -0.35", "As -1.11 -0.96 6.69 -0.35", "As 1.28 1.67 1.44 -0.09", "As 1.28 1.67 5.76 -0.09", "In -0.12 2.54 3.66 0.29", "In -0.12 2.54 7.98 0.29", "In -2.55 -0.50 4.51 0.24", "In -2.56 -0.50 0.19 0.24", "As 2.62 -0.52 1.31 -0.12", "As 2.63 -0.52 5.63 -0.12", "As -2.69 2.16 4.10 -0.27", "As -2.70 2.16 8.42 -0.27", "In -1.29 -3.53 2.57 0.25", "In -1.28 -3.53 6.89 0.25", "In 2.37 -3.40 5.17 0.30", "In 2.37 -3.40 0.85 0.30", "In 4.16 0.00 7.80 0.24", "In 4.16 0.01 3.47 0.24", "As -0.01 -4.47 4.77 -0.27", "As -0.01 -4.47 0.45 -0.27", "In 3.39 3.31 1.38 0.25", "In 3.39 3.31 5.71 0.25", "In -3.89 3.11 6.26 0.27", "In -3.89 3.11 1.94 0.27"]}, "In core": {"period_ang": 8.64, "in_8.64_ang_of_line": {"rings_of_3_4_5_or_7_atoms": {"5": 3, "7": 4}, "atoms_without_their_four_usual_neighbours": {"In bonded to 3 As": 2, "In bonded to 3 As and 1 In": 4}}, "shortest_and_longest_bonds_ang": {"In–As": [2.58, 2.76], "In–In": [3.0, 3.14]}, "least_and_greatest_bond_angle_deg": [90, 146], "least_and_greatest_Voronoi_volume_percent_over_the_crystal's": [-4.1, 19.3], "electron's_potential_energy_around_it_over_the_far_atoms'_eV": -0.06, "atoms": ["In 0.55 1.32 0.08 0.16", "In -1.15 -1.49 4.93 0.13", "In 1.40 1.48 4.32 0.33", "As 2.24 0.62 6.66 -0.25", "As 2.31 0.57 2.06 -0.27", "In -1.01 -2.34 0.56 0.32", "As 0.11 -2.78 2.85 -0.25", "In -2.51 1.23 0.78 0.16", "As 0.10 -2.83 6.90 -0.25", "In -2.72 1.05 5.17 0.16", "In 2.59 -2.01 6.75 0.26", "In 2.59 -2.03 2.43 0.26", "As 1.02 3.95 8.18 -0.27", "As -4.07 0.52 2.91 -0.27", "As -4.12 0.48 7.37 -0.27", "As 1.02 4.05 3.85 -0.27", "As -3.36 -3.00 5.05 -0.27", "As -2.63 3.78 5.62 -0.27", "As -3.49 -3.05 0.73 -0.27", "As -2.67 3.90 1.31 -0.27", "As 3.83 -2.88 4.59 -0.27", "As 3.81 -2.90 0.27 -0.27", "In -0.24 4.90 6.00 0.26", "In -0.24 4.95 1.59 0.27"]}}, "notes_on_the_results": {"doubts": ["In r²SCAN a filled level lies above the crystal's conduction edge. Only the small cell keeps those electrons there, and a lone core would probably give them up."]}, "run_times": ["r²SCAN relaxations of a clean dipole's atoms and cell, in the DFT code, 4 runs (284 to 288 atoms): 47 to 76 s each on one H200.", "r²SCAN single point of a clean dipole, with a search for lower electronic states, in the DFT code (284 atoms): 29 s on one H200.", "HSE06 single point of a clean dipole, with a search for lower electronic states, in the DFT code (284 atoms): 49 s on one H200.", "LAK single point of a clean dipole, with a search for lower electronic states, in the DFT code (284 atoms): 37 s on one H100.", "r²SCAN relaxations of the stacking fault alone, in the DFT code (12 atoms): 102 s on 8 vCPUs (AMD EPYC).", "a search for other forms of the cores, with the learned potential PET-MAD, 2 runs (288 atoms): 357 to 369 s each on 16 vCPUs (Intel Xeon).", "r²SCAN single point of the perfect supercell, with a search for lower electronic states, in the DFT code (288 atoms): 27 s on one H200.", "HSE06 single point of the perfect supercell, with a search for lower electronic states, in the DFT code (288 atoms): 36 s on one H200.", "LAK single point of the perfect supercell, with a search for lower electronic states, in the DFT code (288 atoms): 32 s on one H100."]}